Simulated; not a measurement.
{"formula": "FeSc7Cl12", "space_group": "R-3", "property": "orbital make-up of the electronic states", "method": {"name": "r²SCAN, with Löwdin's projections of the states", "program": "our DFT code", "known_error": "In our tests on 61 crystals, our DFT code and VASP agreed within 0.05 eV on a centre and 1 point on a share nine times in ten, but another choice of orbitals often changes a share by 10 to 60% of itself, and typically moves a centre by 0.1 eV, or by 0.3 for an early metal's d and 0.7 for a metal's p."}, "notes": ["Our DFT code projects the states on free atoms' orbitals, made orthogonal by Löwdin's method, and our own script averages over energy, so counts and shares are approximate.", "A shell's centre is the mean energy of the middle 80% of its filled states, over all its element's atoms, and its marks are the means around their 10% and 90% points. Its count includes its share of the bonds, so a formally empty shell has one too.", "Energies are from the valence-band top, and states are counted down to −12 eV, or −17 for Sc 3d and Cl 3p. A shell may have gaps between its marks, so its centre is a mean and needn't be a level. Weight in a distant band can pull a mark far out, and the centre too.", "The shares of the highest filled and the lowest empty state are means over any states that are degenerate with them. Those within 0.3 eV can differ, since a flatter band nearby can outweigh that state.", "The rest of the states lies in shells that aren't named, such as most elements' outer s, or in no orbital, as between the atoms. Most metals' empty p shells aren't projected on, so their neighbours' counts and shares take in part of that weight.", "The d shell of Sc is wide enough to take in part of the neighbours' states, so its weight in the filled states can be too high.", "The remaining notes are on the crystal's structure and ground state.", "r²SCAN can choose the wrong magnetic order, or give one to a crystal that really has none."], "caution": "The crystal's structure or ground state is in some doubt; see the notes after the results.", "structure": {"cell": {"a": 13.297, "c": 9.189}, "sites": [["Fe", "3a", 0, 0, 0], ["Sc", "3b", 0, 0, 0.5], ["Sc", "18f", 0.0437, 0.1664, 0.8572], ["Cl", "18f", 0.0213, 0.5851, 0.6573], ["Cl", "18f", 0.0468, 0.1693, 0.3363]], "relaxed_in": "r²SCAN", "starting_structure": "a guess, made by putting other elements into another crystal's structure, and relaxing or resizing it with learned potentials"}, "values": {"filled_shells": {"Fe 3d": {"electrons_per_atom": 7.0, "centre_eV": -1.63, "lower_mark_eV": -1.9, "upper_mark_eV": -1.4}, "Sc 3d": {"electrons_per_atom": 1.7, "centre_eV": -2.84, "lower_mark_eV": -6.5, "upper_mark_eV": -0.2}, "Cl 3p": {"electrons_per_atom": 5.5, "centre_eV": -5.74, "lower_mark_eV": -6.9, "upper_mark_eV": -4.6}}, "shares_within_0.3_eV_of_the_valence_band_top_percent": {"Sc 3d": 76, "Cl 3p": 5, "Fe 3d": 1, "the rest": 18}, "shares_within_0.3_eV_of_the_conduction_band_bottom_percent": {"Sc 3d": 86, "Cl 3p": 8, "Fe 3d": 1, "the rest": 6}, "shares_of_the_highest_filled_state_percent": {"Sc 3d": 75, "Cl 3p": 6, "the rest": 19}, "shares_of_the_lowest_empty_state_percent": {"Sc 3d": 85, "Cl 3p": 6, "the rest": 8}}, "ground_state": {"method": "r²SCAN", "program": "our DFT code", "energy_above_hull_meV_per_atom": 0, "magnetic_order": "antiferromagnetic"}, "notes_on_the_results": {"notes": ["The remaining notes are on the crystal's structure and ground state.", "Without a U, the gap in r²SCAN of a compound with moments on an open d shell can be several times too narrow."]}, "run_times": {"this_property": ["Our DFT code, r²SCAN single point with density of states (40 atoms, 48 k-points, 280-point k-mesh for the density of states, spin-polarised): 9.4 min on 16 vCPUs (AMD EPYC)."]}}